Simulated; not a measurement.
{"series": "Adsorption of SiCl4 on the bare (110) faces of rutile oxides, beyond DFT", "what_changes": "the metal", "about": "These values are gathered from the members' own records, and the series may have further members that aren't given here. A pair of members is compared in the methods that have both. The methods disagree on it if two put it in opposite orders, each by more than any stated margin, and it's otherwise too close to tell if one is within that margin. Signs are counted likewise. A percentage is null where the mean size is within the margin. Agreement between methods doesn't show that they're right.", "quantities": [{"quantity": "adsorption energy, in eV", "methods_and_checks": ["Plane-wave PAW DFT, with one adsorbate in a periodic slab's cell. A learned potential proposed the poses, r²SCAN+rVV10 relaxed the best, and the other functionals took its lowest structure, which they relaxed again on metals and left as it was elsewhere, so another form may be lower in them. Each value is for the lowest structure found in which the adsorbate stays whole, counted from the clean slab and the free adsorbate, and is negative for binding. A member that reacted in every start, or in effect in its lowest structure, is missing. Reactions weren't searched for and no barrier was calculated, so a member with no remark on a lower product may be only metastable too. Members can also differ in their cell, as each one's coverage shows, and unlike surfaces in their slab's thickness and in how fully they're ended. The methods beyond DFT are single points on r²SCAN+rVV10's structures. The RPA takes the whole slab and PBEsol's orbitals, and rSE adds renormalised single excitations. A CCSD(T)-corrected value is RPA+rSE's on the slab, or failing that r²SCAN+rVV10's, plus CCSD(T)'s difference from it on a capped cluster."], "members": [{"member": "bare rutile TiO₂(110)", "note": "0.9 per nm²; Cl bonded to the surface's Ti at 2.95 Å; the search also met a lower product of a reaction, at -2.05 eV in r²SCAN+rVV10; in r²SCAN+rVV10 its class is unchecked against measurements; in RPA+rSE its class is unchecked against measurements", "RPA+rSE": -0.79, "RPA": -0.58, "r²SCAN+rVV10": -0.73, "rev-vdW-DF2": -0.58, "RPBE-D3": -0.57, "HSE06-D3": -0.93, "ωB97M-V": -0.79}, {"member": "bare rutile SnO₂(110)", "note": "0.8 per nm²; Cl partly bonded to the surface's Sn at 2.91 Å; the search also met a lower product of a reaction, at -2.90 eV in r²SCAN+rVV10; in r²SCAN+rVV10 its class is unchecked against measurements; in RPA+rSE its class is unchecked against measurements", "RPA+rSE": -0.8, "RPA": -0.69, "r²SCAN+rVV10": -0.92, "rev-vdW-DF2": -0.7, "RPBE-D3": -0.58, "HSE06-D3": -1.03, "ωB97M-V": -1.01}], "agreement": {"margin": 0.05, "all methods": {"on_each_member's_sign": {"agree": 2, "disagree": 0}, "on_each_pair's_order": {"agree": 0, "disagree": 0, "too_close_to_tell": 1}}, "RPA against RPA+rSE": {"on_each_member's_sign": {"agree": 2, "disagree": 0}, "on_each_pair's_order": {"agree": 0, "disagree": 0, "too_close_to_tell": 1}, "mean_difference": 0.16, "mean_absolute_difference_as_percent_of_the_mean_size": 20.1, "mean_absolute_difference_in_changes_between_members_as_percent_of_their_mean_size": null}, "r²SCAN+rVV10 against RPA+rSE": {"on_each_member's_sign": {"agree": 2, "disagree": 0}, "on_each_pair's_order": {"agree": 0, "disagree": 0, "too_close_to_tell": 1}, "mean_difference": -0.03, "mean_absolute_difference_as_percent_of_the_mean_size": 11.3, "mean_absolute_difference_in_changes_between_members_as_percent_of_their_mean_size": null}, "rev-vdW-DF2 against RPA+rSE": {"on_each_member's_sign": {"agree": 2, "disagree": 0}, "on_each_pair's_order": {"agree": 0, "disagree": 0, "too_close_to_tell": 1}, "mean_difference": 0.155, "mean_absolute_difference_as_percent_of_the_mean_size": 19.5, "mean_absolute_difference_in_changes_between_members_as_percent_of_their_mean_size": null}, "RPBE-D3 against RPA+rSE": {"on_each_member's_sign": {"agree": 2, "disagree": 0}, "on_each_pair's_order": {"agree": 0, "disagree": 0, "too_close_to_tell": 1}, "mean_difference": 0.22, "mean_absolute_difference_as_percent_of_the_mean_size": 27.7, "mean_absolute_difference_in_changes_between_members_as_percent_of_their_mean_size": null}, "HSE06-D3 against RPA+rSE": {"on_each_member's_sign": {"agree": 2, "disagree": 0}, "on_each_pair's_order": {"agree": 0, "disagree": 0, "too_close_to_tell": 1}, "mean_difference": -0.185, "mean_absolute_difference_as_percent_of_the_mean_size": 23.3, "mean_absolute_difference_in_changes_between_members_as_percent_of_their_mean_size": null}, "ωB97M-V against RPA+rSE": {"on_each_member's_sign": {"agree": 2, "disagree": 0}, "on_each_pair's_order": {"agree": 0, "disagree": 0, "too_close_to_tell": 1}, "mean_difference": -0.105, "mean_absolute_difference_as_percent_of_the_mean_size": 13.2, "mean_absolute_difference_in_changes_between_members_as_percent_of_their_mean_size": null}}}]}